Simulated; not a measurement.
{"material": "Pnnm CuSe₂(101) on R3c Ag₃AsS₃(11-20)", "family": "metals on semiconductors and insulators", "design": {"substrate": "Ag3AsS3", "film": "CuSe2", "fit": 1}, "method": "One abrupt interface between two stoichiometric slabs in vacuum, at 0 K, with the film strained to the substrate. Indices are on the axes of each space group's standard setting. Each crystal was relaxed beforehand in r²SCAN+rVV10 in VASP. The learned potential PET-MAD ranked its faces and endings, and with D3 chose the arrangement, and but for magnetic metals and some other magnets set the film's thinning and inner displacements and each slab's far face, which DFT holds as they are. r²SCAN+rVV10 in our DFT code (PAW, 480 eV, dipole correction) relaxed up to 6 Å on each side of the interface, and the same atoms of each slab alone, for up to three pairs of endings. The values are those of the pair with the highest work of separation less the cost of its two cuts, which is the potential's less what the bare slabs gain in DFT. Band edges are those of the unstrained bulk crystals in HSE06, plus any spin–orbit shift from r²SCAN in VASP, lined up by the atoms' potentials in each slab's middle, and followed to the interface along any field there.", "check_against_measurements": {"summary": "The barriers were compared with published measurements on 249 pairs, whatever face was measured and with a pair's two barriers related by its measured gap, and were 0.45 eV off for electrons and 0.53 for holes (root mean square), with the largest misses on wide gaps. Their differences between two substrates under one metal beat predicting none, though for electrons only narrowly without the gaps of over 5 eV, but those between two metals on one substrate didn't: they were 0.44 eV off against 0.38, though 70% of those measured at 0.2 eV or more had the right sign. The works were compared with those of 62 pairs, mostly from liquid drops on ceramics or glass and then raised by 28% (the median by which the solid metals' calculated surface energies exceed their liquids' measured surface tensions), and were 0.76 J/m² too high on average, most of all on nitrides, SiC and diamond, and their differences were worse than predicting none (1.04 against 0.54 J/m²). The dipole is unchecked. Where two metals' barriers were calculated to differ by 0.65 eV or more, the measured difference was typically a third of that, so a ranking of metals is the calculation's, and may not hold in real contacts. The 25 electron barriers that were calculated at 0.6 eV or less, with 1.5 eV or more for holes, were 0.5 eV too low on average. About a fifth of the library was added after this comparison: most of its magnets, ordered alloys and semimetals, every crystal of over 24 atoms, and those with Pr, Nd or a noble gas. Eleven electron barriers with those metals, seven of them Cr's, were then 0.77 eV off, or 0.43 without Cr on BN, which was 2.2 eV too low. Three more were stopped unfinished.", "properties": {"electron barrier": {"bar": "missed, with an error in a change of substrate of 0.63 eV, against a bar of 0.40 and 1.31 for predicting no change", "least_change_taken_as_resolved": "0.65 eV"}, "hole barrier": {"bar": "missed, with an error in a change of substrate of 0.80 eV, against a bar of 0.40 and 1.71 for predicting no change", "least_change_taken_as_resolved": "0.8 eV"}}, "failed": {"a barrier's change between two metals on one substrate": "an error of 0.44 eV, against a bar of 0.40 and 0.38 for predicting no change", "work of separation": "an error in a change of 1.04 J/m², against a bar of 0.45 and 0.54 for predicting no change"}}, "known_limit": "Against measurements of liquid metals on crystals with a gap, this method's works of separation did worse than predicting no change. They are those of ideal, clean faces, and can be many times the measured ones, above all on diamond, SiC and nitrides.", "warnings": ["Nothing tests how far the two crystals would react in time, or whether this interface could be grown. Other faces, endings or oxygen contents can give very different values."], "caution": "Some of these results are doubtful; see the notes after them.", "substrate": {"formula": "Ag3AsS3", "space_group": "R3c", "lattice_lengths_A": [10.714, 10.714, 8.835], "face": "(11-20)", "cells_in_the_ending": 1, "outer_planes_before_relaxing": "Ag, AgS₂ at 0.7 Å, Ag at 1.4 Å, As₂S₂ at 2.5 Å", "on_the_relaxed_bare_face": "each element's outermost atom lies at a depth of 0.0 Å for S, 0.6 Å for Ag and 1.8 Å for As", "hse06_gap_eV": 1.78, "r2scan_rvv10_gap_without_spin_orbit_coupling_eV": 1.21, "spin_orbit_coupling_included": true, "bare_ionisation_energy_eV": 5.5, "bare_electron_affinity_eV": 3.72}, "film": {"formula": "CuSe2", "space_group": "Pnnm", "lattice_lengths_A": [5.006, 6.195, 3.737], "face": "(101)", "cells_in_the_ending": 1, "outer_planes_before_relaxing": "Se₂, Cu₂ at 0.6 Å, Se₂ at 1.1 Å, Se₂ at 3.0 Å", "on_the_relaxed_bare_face": "each element's outermost atom lies at a depth of 0.0 Å for Se and 0.8 Å for Cu", "note": "The lattice lengths are the unstrained crystal's, and the bare levels the strained film's.", "bare_work_function_eV": 5.13}, "fit": "3 cells of CuSe₂(101) on 2 of Ag₃AsS₃(11-20), with [11-1] along [1-102], in 109.3 Å² and 212 atoms; the film is strained by −1.0% and −4.9% in the plane and +4.8% along its normal", "values": {"electron_barrier_eV": 1.59, "hole_barrier_eV": 0.19, "work_of_separation_J_per_m2": 0.46, "shortest_distance_across_A": 2.54, "interface_dipole_eV": -0.18}, "standard_errors": {"electron_barrier_eV": 0.2, "hole_barrier_eV": 0.2, "interface_dipole_eV": 0.2}, "definitions": {"electron_barrier_eV": "The substrate's conduction edge less the Fermi level.", "hole_barrier_eV": "The Fermi level less the substrate's valence edge.", "work_of_separation_J_per_m2": "The energy to part the interface into two relaxed slabs, with the film still strained.", "shortest_distance_across_A": "The shortest distance between an atom of the substrate and one of the film.", "interface_dipole_eV": "How far joining raises the film's levels against the substrate's, from where a common vacuum level puts them.", "standard_errors": "Rough allowances for tied endings, a field in a slab, charge in r²SCAN's bands or a semimetal's gap on the k-mesh. They aren't statistical, and leave out the method's own error."}, "search": ["the learned potential PET-MAD, with D3's dispersion, relaxed 32 placings, and has a work of separation of 0.48 J/m² for this one", "Ag₃AsS₃ ends, before relaxing and in one cell of its face, in Ag, AgS₂ at 0.7 Å, Ag at 1.4 Å, As₂S₂ at 2.5 Å", "CuSe₂ ends, before relaxing and in one cell of its face, in Se₂, Cu₂ at 0.6 Å, Se₂ at 1.1 Å, Se₂ at 3.0 Å"], "other_endings": [], "bonding": "shortest distance across 2.54 Å (Se–Ag, the film's atom first); contacts within 1.17 times their covalent radii and 0.7 Å of both atoms' shortest: Se–Ag 3.7 per nm² at 2.54–2.82 Å, Cu–Ag 0.9 per nm² at 3.12 Å", "structure": {"cell_A": [[-3.053, 7.977, 0.0], [-10.649, -7.977, 0.0], [0.0, 0.0, 51.84]], "symbols": "Ag Ag S S Ag S As As S Ag S S Ag Ag Ag Ag S S Ag S As As S Ag S S Ag Ag Ag Ag S S Ag S As As S Ag S S Ag Ag Ag Ag S S Ag S As As S Ag S S Ag Ag Ag Ag S S Ag S As As S Ag S S Ag Ag Ag Ag S S Ag S As As S Ag S S Ag Ag Ag Ag S S Ag S As As S Ag S S Ag Ag Ag Ag S S Ag S As As S Ag S S Ag Ag Ag Ag S S Ag S As As S Ag S S Ag Ag Ag Ag S S Ag S As As S Ag S S Ag Ag Se Se Cu Cu Se Se Se Se Cu Cu Se Se Se Se Cu Cu Se Se Se Se Cu Cu Se Se Se Se Cu Cu Se Se Se Se Cu Cu Se Se Se Se Cu Cu Se Se Se Se Cu Cu Se Se Se Se Cu Cu Se Se Se Se Cu Cu Se Se Se Se Cu Cu Se Se Se Se Cu Cu Se Se", "substrate_atoms": 140, "positions_from_the_learned_potential_A": [[-11.7, -5.18, 7.21], [-4.5, -2.43, 7.4], [-1.04, 0.23, 7.11], [-5.83, 4.06, 6.63], [-3.12, -0.14, 8.35], [-3.26, 2.91, 8.55], [-6.56, 0.8, 8.82], [-4.66, 4.74, 8.45], [-5.25, -1.05, 9.18], [-8.23, 3.8, 9.94], [-1.17, 0.38, 10.53], [-5.83, 4.21, 10.39], [-3.73, 1.81, 10.71], [-3.44, -1.59, 11.31], [-3.32, 6.38, 11.72], [-6.98, 1.6, 12.33], [-2.38, 4.24, 12.38], [-4.48, 0.35, 12.51], [-4.67, 3.76, 13.1], [-1.69, -0.98, 14.04], [-4.9, -3.1, 14.17], [-3.0, 0.89, 14.17], [-6.64, 3.01, 14.3], [-6.57, -0.22, 15.23], [-2.58, 4.34, 15.83], [-4.28, 0.26, 15.95], [-5.08, 5.59, 16.01], [-5.22, 2.39, 16.62], [-1.79, 2.39, 17.07], [-5.45, -2.39, 17.69], [-0.86, 0.26, 17.74], [-6.01, 4.34, 17.87], [-3.14, -0.22, 18.46], [-3.22, 3.01, 19.4], [-6.43, 0.89, 19.53], [-4.53, 4.87, 19.53], [-5.12, -0.98, 19.65], [-8.09, 3.76, 20.59], [-1.06, 0.35, 21.18], [-5.81, 4.24, 21.31], [-3.55, 1.6, 21.37], [-3.69, -1.59, 21.98], [-3.32, 6.38, 22.43], [-6.98, 1.6, 23.04], [-2.38, 4.24, 23.1], [-4.48, 0.35, 23.22], [-4.67, 3.76, 23.82], [-1.69, -0.98, 24.76], [-4.9, -3.1, 24.88], [-3.0, 0.89, 24.88], [-6.64, 3.01, 25.01], [-6.57, -0.22, 25.95], [-2.58, 4.34, 26.54], [-4.28, 0.26, 26.67], [-5.08, 5.59, 26.72], [-5.17, 2.4, 27.33], [-1.92, 2.37, 27.89], [-5.36, -2.54, 28.51], [-0.95, 0.2, 28.53], [-5.94, 4.32, 28.58], [-3.24, -0.36, 29.27], [-3.15, 3.0, 30.22], [-6.4, 0.93, 30.2], [-4.51, 4.87, 30.3], [-5.27, -1.06, 30.48], [-8.07, 3.53, 31.11], [-0.86, -0.23, 32.14], [-5.94, 4.37, 31.93], [-2.5, 1.68, 32.14], [-3.37, -1.06, 32.26], [-7.91, 2.79, 7.21], [-11.35, -2.43, 7.4], [-7.89, 0.23, 7.11], [-9.63, -3.91, 6.63], [-9.97, -0.14, 8.35], [-7.06, -5.06, 8.55], [-10.35, -7.17, 8.82], [-8.46, -3.24, 8.45], [-12.1, -1.05, 9.18], [-12.03, -4.18, 9.94], [-8.02, 0.38, 10.53], [-9.63, -3.77, 10.39], [-10.58, 1.81, 10.71], [-10.29, -1.59, 11.31], [-7.11, -1.59, 11.72], [-10.77, -6.38, 12.33], [-6.18, -3.73, 12.38], [-11.33, 0.35, 12.51], [-8.47, -4.21, 13.1], [-8.54, -0.98, 14.04], [-11.75, -3.1, 14.17], [-9.85, 0.89, 14.17], [-10.44, -4.97, 14.3], [-13.42, -0.22, 15.23], [-6.38, -3.64, 15.83], [-11.13, 0.26, 15.95], [-8.87, -2.39, 16.01], [-9.01, -5.58, 16.62], [-8.64, 2.39, 17.07], [-12.3, -2.39, 17.69], [-7.71, 0.26, 17.74], [-9.81, -3.64, 17.87], [-9.99, -0.22, 18.46], [-7.01, -4.97, 19.4], [-10.23, -7.09, 19.53], [-8.33, -3.1, 19.53], [-11.97, -0.98, 19.65], [-11.89, -4.21, 20.59], [-7.91, 0.35, 21.18], [-9.61, -3.73, 21.31], [-10.4, 1.6, 21.37], [-10.54, -1.59, 21.98], [-7.11, -1.59, 22.43], [-10.77, -6.38, 23.04], [-6.18, -3.73, 23.1], [-11.33, 0.35, 23.22], [-8.47, -4.21, 23.82], [-8.54, -0.98, 24.76], [-11.75, -3.1, 24.88], [-9.85, 0.89, 24.88], [-10.44, -4.97, 25.01], [-13.42, -0.22, 25.95], [-6.38, -3.64, 26.54], [-11.13, 0.26, 26.67], [-8.87, -2.39, 26.72], [-9.08, -5.64, 27.4], [-8.76, 2.42, 27.9], [-12.34, -2.3, 28.37], [-7.68, 0.29, 28.4], [-9.89, -3.64, 28.52], [-9.99, -0.21, 29.06], [-7.19, -5.01, 30.17], [-10.41, -7.27, 30.47], [-8.33, -3.03, 30.09], [-11.9, -0.98, 30.39], [-11.73, -3.96, 31.01], [-7.83, 0.95, 31.89], [-9.58, -3.32, 31.93], [-8.23, -5.86, 32.21], [-9.72, -0.66, 31.89], [-5.17, 0.08, 45.21], [-1.72, 0.12, 45.21], [-13.1, -0.31, 44.39], [-3.37, -1.45, 44.38], [-4.62, 4.75, 44.11], [-5.01, -3.25, 44.11], [-3.18, -0.87, 41.96], [-2.79, 7.15, 41.96], [-2.88, 1.49, 41.47], [-4.43, 5.44, 41.46], [-5.15, -1.51, 40.85], [-6.06, 3.75, 40.85], [-4.29, 6.16, 38.83], [-3.36, 0.91, 38.81], [-0.94, 0.5, 38.21], [-4.94, -0.85, 38.45], [-6.24, 5.57, 37.64], [-6.58, -2.46, 37.73], [-4.62, -0.04, 34.51], [-1.35, -0.04, 35.65], [-12.57, -0.37, 35.35], [-2.98, -1.84, 35.19], [-4.17, 4.65, 34.33], [-4.68, -3.47, 34.55], [-7.7, -5.24, 45.21], [-7.3, 2.78, 45.21], [-4.99, 2.35, 44.39], [-8.96, 1.2, 44.38], [-7.15, -0.57, 44.11], [-10.59, -0.59, 44.11], [-8.77, 1.79, 41.96], [-5.32, 1.83, 41.96], [-5.42, -3.83, 41.47], [-6.96, 0.12, 41.46], [-10.73, 1.15, 40.85], [-8.59, -1.56, 40.85], [-6.75, 0.84, 38.81], [-8.9, 3.57, 38.84], [-6.53, 3.2, 38.19], [-10.54, 1.9, 38.23], [-8.73, 0.21, 37.73], [-12.19, 0.17, 37.77], [-7.29, -5.42, 35.61], [-6.92, 2.56, 35.62], [-4.5, 2.37, 35.19], [-8.49, 0.77, 35.3], [-6.84, -0.85, 34.31], [-10.23, -0.74, 34.56], [-2.64, 5.39, 45.21], [-9.84, -2.54, 45.21], [-7.52, -2.97, 44.39], [-11.49, -4.11, 44.38], [-9.69, -5.89, 44.11], [-2.47, 2.06, 44.11], [-11.3, -3.53, 41.96], [-7.85, -3.49, 41.96], [-11.0, -1.17, 41.47], [-9.5, -5.2, 41.46], [-2.61, 3.81, 40.85], [-0.48, 1.1, 40.85], [-9.3, -4.47, 38.87], [-11.46, -1.77, 38.85], [-9.04, -2.15, 38.23], [-2.47, 4.55, 38.18], [-11.26, -5.11, 37.76], [-4.11, 2.8, 37.66], [-2.28, 5.26, 35.65], [-9.4, -2.71, 35.6], [-6.94, -3.04, 35.31], [-11.05, -4.42, 35.38], [-9.29, -6.11, 34.5], [-2.11, 2.01, 34.72]], "relaxed_positions_A": [[-11.7, -5.18, 7.21], [-4.5, -2.43, 7.4], [-1.04, 0.23, 7.11], [-5.83, 4.06, 6.63], [-3.12, -0.14, 8.35], [-3.26, 2.91, 8.55], [-6.56, 0.8, 8.82], [-4.66, 4.74, 8.45], [-5.25, -1.05, 9.18], [-8.23, 3.8, 9.94], [-1.17, 0.38, 10.53], [-5.83, 4.21, 10.39], [-3.73, 1.81, 10.71], [-3.44, -1.59, 11.31], [-3.32, 6.38, 11.72], [-6.98, 1.6, 12.33], [-2.38, 4.24, 12.38], [-4.48, 0.35, 12.51], [-4.67, 3.76, 13.1], [-1.69, -0.98, 14.04], [-4.9, -3.1, 14.17], [-3.0, 0.89, 14.17], [-6.64, 3.01, 14.3], [-6.57, -0.22, 15.23], [-2.58, 4.34, 15.83], [-4.28, 0.26, 15.95], [-5.08, 5.59, 16.01], [-5.22, 2.39, 16.62], [-1.79, 2.39, 17.07], [-5.45, -2.39, 17.69], [-0.86, 0.26, 17.74], [-6.01, 4.34, 17.87], [-3.14, -0.22, 18.46], [-3.22, 3.01, 19.4], [-6.43, 0.89, 19.53], [-4.53, 4.87, 19.53], [-5.12, -0.98, 19.65], [-8.09, 3.76, 20.59], [-1.06, 0.35, 21.18], [-5.81, 4.24, 21.31], [-3.55, 1.6, 21.37], [-3.69, -1.59, 21.98], [-3.32, 6.38, 22.43], [-6.98, 1.6, 23.04], [-2.38, 4.24, 23.1], [-4.48, 0.35, 23.22], [-4.67, 3.76, 23.82], [-1.69, -0.98, 24.76], [-4.9, -3.1, 24.88], [-3.0, 0.89, 24.88], [-6.64, 3.01, 25.01], [-6.57, -0.22, 25.95], [-2.58, 4.34, 26.54], [-4.28, 0.26, 26.67], [-5.08, 5.59, 26.72], [-5.17, 2.4, 27.33], [-1.9, 2.37, 27.87], [-5.36, -2.51, 28.48], [-0.94, 0.2, 28.54], [-5.95, 4.33, 28.58], [-3.25, -0.36, 29.21], [-3.16, 2.98, 30.2], [-6.38, 0.94, 30.2], [-4.49, 4.88, 30.27], [-5.26, -1.06, 30.48], [-8.05, 3.57, 31.12], [-0.86, -0.15, 32.15], [-5.91, 4.41, 31.93], [-2.46, 1.78, 32.19], [-3.32, -0.99, 32.18], [-7.91, 2.79, 7.21], [-11.35, -2.43, 7.4], [-7.89, 0.23, 7.11], [-9.63, -3.91, 6.63], [-9.97, -0.14, 8.35], [-7.06, -5.06, 8.55], [-10.35, -7.17, 8.82], [-8.46, -3.24, 8.45], [-12.1, -1.05, 9.18], [-12.03, -4.18, 9.94], [-8.02, 0.38, 10.53], [-9.63, -3.77, 10.39], [-10.58, 1.81, 10.71], [-10.29, -1.59, 11.31], [-7.11, -1.59, 11.72], [-10.77, -6.38, 12.33], [-6.18, -3.73, 12.38], [-11.33, 0.35, 12.51], [-8.47, -4.21, 13.1], [-8.54, -0.98, 14.04], [-11.75, -3.1, 14.17], [-9.85, 0.89, 14.17], [-10.44, -4.97, 14.3], [-13.42, -0.22, 15.23], [-6.38, -3.64, 15.83], [-11.13, 0.26, 15.95], [-8.87, -2.39, 16.01], [-9.01, -5.58, 16.62], [-8.64, 2.39, 17.07], [-12.3, -2.39, 17.69], [-7.71, 0.26, 17.74], [-9.81, -3.64, 17.87], [-9.99, -0.22, 18.46], [-7.01, -4.97, 19.4], [-10.23, -7.09, 19.53], [-8.33, -3.1, 19.53], [-11.97, -0.98, 19.65], [-11.89, -4.21, 20.59], [-7.91, 0.35, 21.18], [-9.61, -3.73, 21.31], [-10.4, 1.6, 21.37], [-10.54, -1.59, 21.98], [-7.11, -1.59, 22.43], [-10.77, -6.38, 23.04], [-6.18, -3.73, 23.1], [-11.33, 0.35, 23.22], [-8.47, -4.21, 23.82], [-8.54, -0.98, 24.76], [-11.75, -3.1, 24.88], [-9.85, 0.89, 24.88], [-10.44, -4.97, 25.01], [-13.42, -0.22, 25.95], [-6.38, -3.64, 26.54], [-11.13, 0.26, 26.67], [-8.87, -2.39, 26.72], [-9.11, -5.63, 27.34], [-8.78, 2.43, 27.94], [-12.28, -2.33, 28.37], [-7.68, 0.3, 28.41], [-9.85, -3.65, 28.53], [-10.0, -0.22, 29.03], [-7.16, -5.02, 30.2], [-10.39, -7.24, 30.45], [-8.31, -3.04, 30.11], [-11.9, -0.98, 30.4], [-11.74, -3.94, 30.97], [-7.81, 0.97, 31.91], [-9.59, -3.29, 31.94], [-8.25, -5.93, 32.2], [-9.73, -0.62, 31.86], [-5.16, 0.06, 45.16], [-1.71, 0.1, 45.16], [-13.1, -0.32, 44.34], [-3.36, -1.47, 44.34], [-4.61, 4.74, 44.07], [-5.0, -3.26, 44.07], [-3.17, -0.88, 41.91], [-2.78, 7.14, 41.91], [-2.88, 1.48, 41.43], [-4.42, 5.42, 41.42], [-5.14, -1.52, 40.81], [-6.05, 3.74, 40.8], [-4.3, 6.15, 38.81], [-3.35, 0.89, 38.75], [-0.95, 0.49, 38.17], [-4.94, -0.87, 38.42], [-6.24, 5.58, 37.62], [-6.59, -2.46, 37.7], [-4.64, -0.05, 34.49], [-1.36, -0.06, 35.64], [-12.56, -0.38, 35.33], [-2.97, -1.85, 35.16], [-4.16, 4.65, 34.35], [-4.68, -3.47, 34.55], [-7.69, -5.25, 45.16], [-7.3, 2.76, 45.16], [-4.98, 2.34, 44.34], [-8.95, 1.19, 44.34], [-7.15, -0.58, 44.07], [-10.58, -0.61, 44.07], [-8.76, 1.78, 41.91], [-5.31, 1.82, 41.91], [-5.41, -3.84, 41.43], [-6.96, 0.11, 41.42], [-10.72, 1.14, 40.81], [-8.58, -1.57, 40.8], [-6.75, 0.83, 38.8], [-8.9, 3.58, 38.81], [-6.54, 3.18, 38.17], [-10.54, 1.91, 38.16], [-8.74, 0.21, 37.73], [-12.2, 0.18, 37.77], [-7.3, -5.43, 35.62], [-6.92, 2.56, 35.63], [-4.51, 2.36, 35.2], [-8.5, 0.77, 35.3], [-6.85, -0.87, 34.26], [-10.23, -0.73, 34.56], [-2.63, 5.38, 45.16], [-9.83, -2.55, 45.16], [-7.51, -2.98, 44.34], [-11.48, -4.12, 44.34], [-9.68, -5.9, 44.07], [-2.47, 2.05, 44.07], [-11.29, -3.54, 41.91], [-7.84, -3.5, 41.91], [-10.99, -1.18, 41.43], [-9.49, -5.21, 41.42], [-2.61, 3.8, 40.81], [-0.47, 1.08, 40.8], [-9.29, -4.48, 38.84], [-11.44, -1.76, 38.84], [-9.05, -2.16, 38.18], [-2.47, 4.55, 38.19], [-11.27, -5.1, 37.76], [-4.13, 2.81, 37.66], [-2.28, 5.25, 35.69], [-9.41, -2.71, 35.6], [-6.96, -3.05, 35.28], [-11.06, -4.42, 35.36], [-9.31, -6.1, 34.5], [-2.14, 2.0, 34.77]], "largest_force_eV_per_A": 0.016}, "notes_on_the_results": {"warnings": ["The Fermi level has reached r²SCAN's own valence band, whose carriers hold it back, so the barriers are less sure. The edges are read just behind the relaxed atoms.", "The joined cell has rearranged, moving an atom of Ag in Ag₃AsS₃ by 1.5 Å and an atom of Se in CuSe₂ by 1.2 Å, and another search could end elsewhere."]}, "run_times": ["structure search with the learned potential PET-MAD and D3 (212 atoms): 458 s on 16 vCPUs (AMD EPYC).", "r²SCAN+rVV10 potentials and edges of a bulk crystal in our DFT code (14 atoms): 33 s on 16 vCPUs (AMD EPYC).", "HSE06 band edges of a bulk crystal in our DFT code (14 atoms): 117 s on 16 vCPUs (AMD EPYC).", "r²SCAN+rVV10 relaxation of a slab in our DFT code, 3 runs (72 to 212 atoms): 77 to 915 s each on 16 vCPUs (AMD EPYC).", "r²SCAN+rVV10 single point of a slab in our DFT code (212 atoms): 507 s on 60 vCPUs (Intel Xeon).", "r²SCAN+rVV10 single point of a slab in our DFT code, 2 runs (72 to 140 atoms): 128 to 262 s each on 16 vCPUs (AMD EPYC)."]}